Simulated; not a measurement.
{"series": "Adsorption of CHF3 on bixbyite In₂O₃(111)", "what_changes": "how the surface is ended", "about": "These values are gathered from the members' own records, and the series may have further members that aren't given here. A pair of members is compared in the methods that have both. The methods disagree on it if two put it in opposite orders, each by more than any stated margin, and it's otherwise too close to tell if one is within that margin. Signs are counted likewise. A percentage is null where the mean size is within the margin. Agreement between methods doesn't show that they're right.", "quantities": [{"quantity": "adsorption energy, in eV", "methods_and_checks": ["Plane-wave PAW DFT, with one adsorbate in a periodic slab's cell. A learned potential proposed the poses, r²SCAN+rVV10 relaxed the best, and the other functionals took its lowest structure, which they relaxed again on metals and left as it was elsewhere, so another form may be lower in them. Each value is for the lowest structure found in which the adsorbate stays whole, counted from the clean slab and the free adsorbate, and is negative for binding. A member that reacted in every start, or in effect in its lowest structure, is missing. Reactions weren't searched for and no barrier was calculated, so a member with no remark on a lower product may be only metastable too. Members can also differ in their cell, as each one's coverage shows, and unlike surfaces in their slab's thickness and in how fully they're ended."], "members": [{"member": "bare bixbyite In₂O₃(111)", "note": "0.6 per nm²; F partly bonded to the surface's In at 2.65 Å; its class is unchecked against measurements", "r²SCAN+rVV10": -0.63, "rev-vdW-DF2": -0.43, "RPBE-D3": -0.34, "HSE06-D3": -0.5, "ωB97M-V": -0.63}, {"member": "fluorinated bixbyite In₂O₃(111), with 3.4 bridging F per nm²", "note": "0.6 per nm²; F partly bonded to the surface's In at 2.60 Å; its class is unchecked against measurements", "r²SCAN+rVV10": -0.59, "rev-vdW-DF2": -0.39, "RPBE-D3": -0.27, "HSE06-D3": -0.44, "ωB97M-V": -0.57}, {"member": "hydroxylated bixbyite In₂O₃(111), with 3.4 bridging OH per nm²", "note": "0.6 per nm²; no bond to the surface; its class is unchecked against measurements", "r²SCAN+rVV10": -0.51, "rev-vdW-DF2": -0.41, "RPBE-D3": -0.41, "HSE06-D3": -0.47, "ωB97M-V": -0.52}], "agreement": {"margin": 0.05, "all methods": {"on_each_member's_sign": {"agree": 3, "disagree": 0}, "on_each_pair's_order": {"agree": 0, "disagree": 2, "too_close_to_tell": 1}}, "rev-vdW-DF2 against r²SCAN+rVV10": {"on_each_member's_sign": {"agree": 3, "disagree": 0}, "on_each_pair's_order": {"agree": 0, "disagree": 0, "too_close_to_tell": 3}, "mean_difference": 0.167, "mean_absolute_difference_as_percent_of_the_mean_size": 28.9, "mean_absolute_difference_in_changes_between_members_as_percent_of_their_mean_size": 83.3}, "RPBE-D3 against r²SCAN+rVV10": {"on_each_member's_sign": {"agree": 3, "disagree": 0}, "on_each_pair's_order": {"agree": 0, "disagree": 2, "too_close_to_tell": 1}, "mean_difference": 0.237, "mean_absolute_difference_as_percent_of_the_mean_size": 41.0, "mean_absolute_difference_in_changes_between_members_as_percent_of_their_mean_size": 183.3}, "HSE06-D3 against r²SCAN+rVV10": {"on_each_member's_sign": {"agree": 3, "disagree": 0}, "on_each_pair's_order": {"agree": 0, "disagree": 0, "too_close_to_tell": 3}, "mean_difference": 0.107, "mean_absolute_difference_as_percent_of_the_mean_size": 18.5, "mean_absolute_difference_in_changes_between_members_as_percent_of_their_mean_size": 91.7}, "ωB97M-V against r²SCAN+rVV10": {"on_each_member's_sign": {"agree": 3, "disagree": 0}, "on_each_pair's_order": {"agree": 1, "disagree": 0, "too_close_to_tell": 2}, "mean_difference": 0.00333, "mean_absolute_difference_as_percent_of_the_mean_size": 1.7, "mean_absolute_difference_in_changes_between_members_as_percent_of_their_mean_size": 25.0}}}]}